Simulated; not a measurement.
{"formula": "TlIn(CO3)2", "space_group": "C2/c", "property": "effective masses", "method": {"name": "r²SCAN without spin–orbit coupling or phonons, as the bare bands' conductivity masses, averaged over each edge's carriers at 300 K", "program": "The DFT code and BoltzTraP2 26.3.1", "known_error": "We have no test on bands as narrow as its holes', whose masses depend strongly on the functional, and whose real carriers often hop as small polarons, while in our tests the electrons' masses of 12 semiconductors were 8% off HSE06's."}, "notes": ["A carrier's mass is the harmonic mean over directions.", "The distance to the next band is the least at one k-point, among the states within 0.1 eV of the edge.", "Coordinates of k are in the reciprocal axes of the conventional cell.", "The remaining notes are on the crystal's structure and ground state.", "The gap in r²SCAN is typically 20 to 30% too narrow, by our tests."], "caution": "Some of these results are doubtful; see the notes after them.", "values": {"electron_mass_mₑ": 1.8, "electron_masses_by_direction_mₑ": {"along b": 1.1, "normal to the bc plane": 1.6, "along c": 8.8}, "electron_density_of_states_mass_mₑ": 3.3, "effective_density_of_conduction_states_at_300_K_per_cm3": 1.5e+20, "conduction_bottom_at": "near k = (0.13, 0, −0.27)", "distance_to_the_next_conduction_band_eV": 0.04, "hole_mass_mₑ": 7.0, "hole_masses_by_direction_mₑ": {"at 3° from [101]": 5.4, "along b": 7.0, "at 11° from [10−1]": 9.7}, "hole_density_of_states_mass_mₑ": 13, "effective_density_of_valence_states_at_300_K_per_cm3": 1.1e+21, "valence_top_at": "near k = (0.1, 0.21, −0.19)", "distance_to_the_next_valence_band_eV": 0.0}, "structure": {"cell": {"a": 8.635, "b": 9.589, "c": 6.856, "beta": 109.82}, "sites": [["Tl", "4e", 0, 0.1001, 0.25], ["In", "4e", 0, 0.6531, 0.25], ["C", "8f", 0.211, 0.3873, 0.2211], ["O", "8f", 0.0887, 0.332, 0.079], ["O", "8f", 0.1525, 0.1777, 0.6985], ["O", "8f", 0.1998, 0.491, 0.7945]], "relaxed_in": "r²SCAN", "starting_structure": "a guess, made by putting other elements into another crystal's structure, and relaxing or resizing it with learned potentials"}, "ground_state": {"method": "r²SCAN", "program": "dft", "energy_above_hull_meV_per_atom": 0, "magnetic_order": "none"}, "notes_on_the_results": {"notes": ["HSE06 puts the valence top at Γ, so the holes' masses may differ from these."]}, "run_times": {"this_property": ["r²SCAN single point with band energies, 6 runs (20 atoms, 45 k-points): from 5 s (bands at 50 k-points) to 74 s (bands at 320 k-points) on 16 vCPUs, summing to 2.9 min.", "r²SCAN single point with band energies (20 atoms, 45 k-points, bands at 2 k-points): 17 s on 4 vCPUs (Intel Xeon).", "BoltzTraP2, band interpolation and Boltzmann transport (20 atoms, 7 bands, 633 irreducible k-points): 29 s on 4 vCPUs (AMD EPYC).", "Together these used 49 vCPU-minutes."]}}